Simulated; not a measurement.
{"formula": "HfNb15", "space_group": "Pm-3m", "property": "plasma frequency and Fermi velocity", "method": {"name": "r²SCAN", "program": "The DFT code and BoltzTraP2 26.3.1", "known_error": "In our tests on 28 metals, its plasma frequencies missed the measured ones by 13% in the median and were mostly too high, most of all in the magnets Fe and FeSn, at 1.7 and 2.6 times the measured."}, "notes": ["BoltzTraP2 interpolated the bands from 1240 irreducible k-points. The sums over the Fermi surface are at 300 K, without spin–orbit coupling. The plasma frequency is Drude's, unscreened. All electrons are taken to have one mean free path λ, which isn't calculated. Correlations that make electrons heavier are left out."], "values": {"plasma_frequency_eV": 7.24, "rms_fermi_velocity_1e5_m_per_s": 5.02, "resistivity_times_mean_free_path_1e-16_ohm_m2": 5.07}, "structure": {"cell": {"a": 6.636}, "sites": [["Hf", "1a", 0, 0, 0], ["Nb", "1b", 0.5, 0.5, 0.5], ["Nb", "3c", 0, 0.5, 0.5], ["Nb", "3d", 0.5, 0, 0], ["Nb", "8g", 0.2536, 0.2536, 0.2536]], "relaxed_in": "r²SCAN", "starting_structure": "a guess, made by putting other elements into another crystal's structure, and relaxing or resizing it with learned potentials"}, "ground_state": {"method": "r²SCAN", "program": "dft", "energy_above_hull_meV_per_atom": 20, "magnetic_order": "none"}, "notes_on_the_results": {"notes": ["On their own k-mesh, these sums have 1.46 states per eV and atom at the Fermi level."]}, "run_times": {"this_property": ["r²SCAN single point with band energies (16 atoms, 256 k-points, bands at 19 k-points): 20 s on 4 vCPUs (AMD EPYC).", "r²SCAN single point with band energies, 11 runs (16 atoms, 256 k-points): from 10 s (bands at 40 k-points) to 74 s (bands at 320 k-points) on 16 vCPUs (AMD EPYC), summing to 6.8 min.", "BoltzTraP2, band interpolation and Boltzmann transport, 6 runs (16 atoms): from 7 s (19 bands, 19 irreducible k-points) to 33 s (19 bands, 1,240 irreducible k-points) on 4 vCPUs (Intel Xeon), summing to 74 s.", "Together these used 1.9 vCPU-hours."]}}